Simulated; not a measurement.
{"formula": "Na2CeBr6", "space_group": "P-31c", "property": "effective masses", "method": {"name": "r²SCAN+rVV10 without spin–orbit coupling or phonons, as the bare bands' conductivity masses, averaged over each edge's carriers at 300 K", "program": "The DFT code and BoltzTraP2 26.3.1", "known_error": "Our tests don't cover masses that fail their checks, or that are from a gap under 0.1 eV."}, "notes": ["Carrier masses, by BoltzTraP2 on the DFT code's bands in r²SCAN+rVV10 without spin–orbit coupling, whose gap is 1.50 eV. They are averaged over the carriers in all of a band edge's valleys at 300 K, with one relaxation time. The figures in these notes are only a guide, and aren't given as values.", "Values are capped at 50 mₑ. A heavier mass is only rough, and the interpolation's noise can make it far too light.", "The remaining notes are on the crystal's structure and ground state.", "r²SCAN leaves the 4f electron of trivalent Ce at the Fermi level, which can make an insulator a metal. A partly filled 4f shell has several states in r²SCAN, and a calculation can end in one that is up to 0.1 eV per atom above the lowest.", "The gap of a halide in r²SCAN+rVV10 is typically 25 to 35% too narrow, by our tests."], "caution": "Some of these results are doubtful; see the notes after them.", "structure": {"cell": {"a": 7.256, "c": 12.515}, "sites": [["Na", "2a", 0, 0, 0.25], ["Na", "2c", "1/3", "2/3", 0.25], ["Ce", "2d", "2/3", "1/3", 0.25], ["Br", "12i", 0.0171, 0.3492, 0.6235]], "relaxed_in": "r²SCAN+rVV10", "starting_structure": "a guess, made by putting other elements into another crystal's structure, and relaxing or resizing it with learned potentials"}, "values": {"electron_mass_mₑ": null, "hole_mass_mₑ": null}, "ground_state": {"method": "r²SCAN+rVV10", "program": "dft", "energy_above_hull_meV_per_atom": 1, "magnetic_order": "none"}, "notes_on_the_results": {"notes": ["Electrons, whose edge lies at M: 52000 mₑ in the ab plane and 31000 along c, with a harmonic mean of 43000. Within the layers the harmonic mean is 53000. Their band comes within 0.02 eV of that edge at Γ, where the gap counts as direct. Their density-of-states mass, with all bands and valleys, is 42.1 mₑ. Two bands meet at the edge, to within 5 meV.", "Holes, whose edge lies at Γ: 12.6 mₑ in the ab plane and 2.01 along c, with a harmonic mean of 4.58. Their density-of-states mass, with all bands and valleys, is 6.66 mₑ. At the edge's own wavevector, the next band lies 0.12 eV lower. Among the states within 0.1 eV of the edge, that vertical distance falls to zero.", "The interpolation failed our checks on a uniform k-mesh of 144 points, so these masses are from one of 1,008, with any finer points near the band edges.", "These masses aren't settled, since they fail our usual checks: the electrons' interpolated slopes are too far from the calculated ones.", "The remaining notes are on the crystal's structure and ground state.", "Its Ce comes out tetravalent, with no moment, which is doubtful in a compound without N, O, F or Cl: in our tests Ce was trivalent in all 30 such compounds that had a gap and a measured structure, though most of their formulas ask for that. So the real crystal, if it exists, may have moments on Ce, and then a narrower gap or none, whatever the method's usual error."]}, "run_times": {"this_property": ["r²SCAN+rVV10 single point with band energies, 29 runs (18 atoms, 32 k-points): from 9 s (bands at 24 k-points) to 3.4 min (bands at 696 k-points) on 16 vCPUs (Intel Xeon), summing to 28 min.", "r²SCAN+rVV10 single point with band energies, 3 runs (18 atoms, 32 k-points): from 15 s (bands at 2 k-points) to 23 s (bands at 1 k-point) on 4 vCPUs (Intel Xeon), summing to 54 s.", "BoltzTraP2, band interpolation and Boltzmann transport, 2 runs (18 atoms, 28 bands): 10 s (195 irreducible k-points) and 16 s (677 irreducible k-points) on 4 vCPUs (AMD EPYC).", "BoltzTraP2, band interpolation and Boltzmann transport (18 atoms, 28 bands, 2,911 irreducible k-points): 7.2 min on 32 vCPUs (AMD EPYC).", "Together these used 11 vCPU-hours."]}}